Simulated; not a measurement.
{"material": "amorphous Si₄₈La₄₇Ti₅ oxide", "family": "silicate, aluminate and oxynitride glasses", "design": {"Al": 0, "Mg": 0, "Sr": 0, "La": 47, "Y": 0, "Sc": 0, "Ta": 0, "Ti": 5, "nitrogen": 0}, "nominal_atomic_percent": {"Si": 17.36, "La": 17.0, "Ti": 1.81, "O": 63.83}, "method": "One small cell of this glass, which a learned potential quenched from the melt. r²SCAN in the DFT code relaxed the atoms without spin, in a cell whose volume the potential had set, and HSE06 was run on the result. A gap lies between a cell's highest filled and lowest empty levels at Γ, so tail and defect states count. The formation energy is from the elements' crystals and O₂ and N₂ molecules, with no correction. The quench is many orders of magnitude faster than any real melt's, and the glass has no hydrogen or pores, so a deposited film may be denser or lighter. This composition may crystallise or unmix when it is really melted.", "check_against_measurements": "None of these values has been checked against measurements.", "atoms_in_the_cell": {"La": 14, "O": 53, "Si": 14, "Ti": 2}, "shows_crystalline_order": false, "formation_energy_ev_per_atom": -3.347, "r2scan_gap_ev": 3.919, "hse06_gap_ev": 5.213, "relaxation": {"converged": true, "steps": 9, "energy_change_ev": -0.159, "largest_force_left_ev_per_angstrom": 0.048}, "structure_from_the_learned_potential": {"cubic_cell_side_angstrom": 10.658, "positions_angstrom": {"La": [[0.921, 8.816, 7.153], [9.588, 6.437, 9.89], [5.599, 7.176, 1.143], [2.241, 6.575, 3.409], [1.05, 1.859, 1.785], [4.17, 10.028, 3.281], [1.241, 5.102, 7.569], [7.597, 10.558, 7.485], [4.566, 3.101, 1.767], [3.107, 1.694, 9.103], [1.344, 1.7, 5.61], [1.92, 9.239, 0.524], [5.5, 5.016, 8.433], [6.468, 5.285, 4.674]], "O": [[2.609, 6.969, 6.867], [3.842, 7.821, 4.664], [7.114, 5.353, 10.274], [6.516, 4.907, 2.153], [9.649, 3.271, 5.997], [2.803, 0.362, 1.689], [4.874, 1.394, 0.06], [4.814, 3.322, 5.52], [7.67, 8.775, 6.094], [3.449, 1.4, 6.687], [4.101, 4.934, 3.707], [10.511, 8.282, 0.383], [0.285, 9.677, 2.607], [9.118, 4.706, 1.186], [5.153, 2.719, 8.093], [0.932, 2.223, 7.979], [3.142, 4.366, 8.856], [2.502, 3.203, 0.38], [1.294, 5.576, 10.196], [8.045, 7.675, 1.127], [3.965, 5.296, 0.541], [10.566, 10.354, 5.465], [8.873, 8.7, 3.703], [7.815, 2.155, 4.376], [5.65, 1.474, 2.982], [1.16, 0.705, 10.143], [10.422, 2.105, 3.801], [2.901, 9.35, 8.953], [6.789, 10.164, 4.032], [2.208, 4.183, 5.544], [6.571, 7.473, 3.937], [4.607, 8.678, 7.046], [9.6, 1.785, 0.16], [0.947, 8.083, 4.724], [2.107, 10.448, 4.334], [7.381, 4.303, 6.922], [7.324, 0.453, 10.344], [5.1, 6.155, 6.393], [6.103, 1.039, 6.251], [8.121, 0.861, 2.153], [9.06, 4.431, 3.737], [10.623, 7.094, 7.975], [5.472, 9.617, 1.06], [10.284, 6.604, 2.59], [5.438, 10.057, 9.065], [3.003, 2.535, 3.668], [7.229, 2.892, 0.729], [9.657, 4.55, 8.321], [9.937, 10.364, 8.317], [8.675, 2.1, 8.131], [0.84, 4.342, 2.514], [4.902, 7.47, 9.439], [3.309, 7.988, 1.973]], "Si": [[9.238, 2.946, 4.451], [8.111, 1.507, 0.664], [3.471, 3.75, 4.632], [7.497, 4.497, 0.935], [4.411, 8.794, 8.66], [8.754, 3.57, 7.405], [7.476, 8.705, 4.505], [0.678, 9.609, 4.212], [7.105, 0.994, 3.437], [4.948, 2.066, 6.619], [5.726, 0.047, 10.578], [4.035, 7.383, 6.189], [10.06, 5.013, 2.526], [2.652, 4.731, 10.404]], "Ti": [[9.501, 8.245, 2.008], [10.39, 1.284, 9.051]]}}, "structure_relaxed_by_dft": {"cubic_cell_side_angstrom": 10.658, "positions_angstrom": {"La": [[0.912, 8.836, 7.126], [9.606, 6.438, 9.908], [5.558, 7.186, 1.097], [2.196, 6.586, 3.455], [1.045, 1.819, 1.811], [4.14, 10.041, 3.336], [1.238, 5.11, 7.563], [7.573, 10.612, 7.476], [4.558, 3.062, 1.756], [3.087, 1.643, 9.092], [1.3, 1.686, 5.622], [1.944, 9.228, 0.511], [5.481, 4.96, 8.434], [6.453, 5.302, 4.681]], "O": [[2.613, 6.999, 6.888], [3.85, 7.832, 4.681], [7.098, 5.365, 10.261], [6.484, 4.914, 2.142], [9.656, 3.274, 6.005], [2.837, 0.364, 1.703], [4.884, 1.378, 0.039], [4.797, 3.319, 5.522], [7.761, 8.812, 6.109], [3.425, 1.398, 6.693], [4.094, 4.916, 3.683], [10.536, 8.232, 0.401], [0.327, 9.686, 2.571], [9.081, 4.716, 1.188], [5.195, 2.672, 8.078], [0.922, 2.183, 7.985], [3.135, 4.309, 8.819], [2.503, 3.18, 0.385], [1.318, 5.544, 10.169], [8.064, 7.646, 1.125], [4.003, 5.249, 0.467], [10.519, 10.375, 5.437], [8.936, 8.745, 3.687], [7.812, 2.156, 4.406], [5.639, 1.471, 3.034], [1.134, 0.704, 10.173], [10.414, 2.123, 3.803], [2.957, 9.455, 8.933], [6.834, 10.158, 4.033], [2.201, 4.206, 5.524], [6.657, 7.471, 3.998], [4.647, 8.685, 7.045], [9.594, 1.825, 0.177], [0.928, 8.113, 4.731], [2.075, 10.458, 4.357], [7.386, 4.331, 6.907], [7.348, 0.46, 10.366], [5.099, 6.159, 6.418], [6.043, 0.999, 6.19], [8.112, 0.913, 2.168], [9.027, 4.429, 3.749], [10.64, 7.1, 7.99], [5.491, 9.595, 1.041], [10.267, 6.58, 2.625], [5.516, 10.052, 9.049], [2.979, 2.528, 3.667], [7.201, 2.912, 0.703], [9.654, 4.54, 8.331], [9.947, 10.384, 8.326], [8.642, 2.108, 8.109], [0.804, 4.328, 2.481], [4.863, 7.501, 9.45], [3.318, 7.961, 1.997]], "Si": [[9.231, 2.946, 4.461], [8.107, 1.538, 0.671], [3.46, 3.746, 4.625], [7.469, 4.512, 0.926], [4.438, 8.836, 8.646], [8.744, 3.578, 7.409], [7.561, 8.726, 4.519], [0.635, 9.629, 4.189], [7.104, 1.0, 3.461], [4.926, 2.045, 6.605], [5.757, 0.04, 10.573], [4.045, 7.398, 6.212], [10.028, 4.987, 2.524], [2.667, 4.687, 10.37]], "Ti": [[9.507, 8.207, 1.999], [10.389, 1.273, 9.069]]}}, "run_times": ["a learned potential's quench at 7 K/ps in LAMMPS, 4 melts to a run, 4 runs (398 to 401 atoms): 3,595 to 5,019 s each on 4 vCPUs (AMD EPYC).", "a learned potential's quench of 6 small cells in LAMMPS (80 atoms): 300 s on 4 vCPUs (AMD EPYC).", "r²SCAN relaxation, 6 runs (78 to 83 atoms): 42 to 97 s each on 16 vCPUs (AMD EPYC, Intel Xeon).", "r²SCAN single point, 6 runs (78 to 83 atoms): 9 to 14 s each on 16 vCPUs (AMD EPYC).", "HSE06 single point, 6 runs (78 to 83 atoms): 18 to 38 s each on 16 vCPUs (AMD EPYC)."]}